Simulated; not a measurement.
{"property": "segregation of a dopant, solute or vacancy to a planar fault", "host": "Ta", "host_structure": "bcc", "fault": "top of the slip by 1/2[1 -1 1] on (1 1 0)", "guest": "Y on a site of Ta", "series": ["Guests on sites of Ta at the top of the slip by 1/2[1 -1 1] on (1 1 0) in bcc Ta"], "definition": "A segregation energy is that of the cell with the guest at a site, less that with it at the reference, 10.6 Å from the fault's middle. A negative one means that the fault binds the guest. The crystal has slipped by 0.50 of the vector, where its energy is highest, so a negative one lowers the barrier to slip.", "method": "r²SCAN, with plane waves and PAW, in a fixed periodic cell of 108 sites, in which the faults lie 21 Å apart and the guest 9.3 Å from its images. The learned potential PET-MAD, which knows no charge, relaxed 15 starts, with the guest or its neighbours pushed off each site. r²SCAN relaxed every atom, from each ideal site, keeping each start's symmetry, with each atomic plane's centre held sideways. The plane waves faded out smoothly about a cutoff of 330 eV, with Gaussian smearing of 0.2 eV, and energies are taken to zero width. It was relaxed on 4×3×1 k-points, and its energy is on 7×6×2 (generalised). The DFT code's search for lower electronic states ran on each final structure, on the coarser mesh, and included magnetic ones. PBEsol and RPBE repeated the main sites as single points on r²SCAN's structures, at 300 and 300 eV. The structures were scaled by 0.993 for PBEsol and 1.010 for RPBE, which brings the pure host to that functional's own volume. There is no spin–orbit coupling, and no vibration or temperature. Neighbours are listed out to 3.49 Å, or to 1.22 times the nearest one's distance if that is more.", "known_errors": "These segregation energies haven't been checked against measurements. Wider or longer cells, or denser k-meshes, moved the energies of ten substitutional solutes in nonmagnetic elemental metals by 0.005 eV (5%) on average, and at most by 0.02. Larger cells weren't tried in compounds. A search with three times the starts and no symmetry changed one of 13 cases drawn at random, none of them an interstitial, by over 0.01 eV. That was Ni in TiN, by 0.06, which can leave its site in several directions. A metal's expansion is an estimate, corrected by the finer mesh's stress and a guessed stiffness, and can differ by 0.05 Å from its relaxed structure's.", "segregation_energy_on_the_site_nearest_the_fault's_middle_eV": {"r2SCAN": -0.561, "PBEsol": -0.535, "RPBE": -0.508}, "agreement": "The methods agree on the sign. They span 0.053, or 10% of their mean size.", "sites": [{"height_ang": -1.24, "segregation_energy_eV": {"r2SCAN": -0.561, "PBEsol": -0.535, "RPBE": -0.508}, "r2SCAN": {"without_the_guest": {"neighbours_ang": "6 Ta at 2.863, 2 Ta at 2.870, 2 Ta at 3.305, 2 Ta at 3.312", "bader_charge_e": -0.02}, "neighbours_ang": "2 Ta at 2.929, 2 Ta at 2.952, 2 Ta at 3.002, 1 Ta at 3.051, 1 Ta at 3.059, 1 Ta at 3.323, 1 Ta at 3.331, 1 Ta at 3.386, 1 Ta at 3.391", "move_off_the_site_ang": 0.09, "bader_charge_e": 1.17, "segregation_on_the_coarser_mesh_eV": -0.559}}, {"height_ang": -3.59, "segregation_energy_eV": {"r2SCAN": -0.066, "PBEsol": -0.045, "RPBE": -0.051}, "r2SCAN": {"without_the_guest": {"neighbours_ang": "2 Ta at 2.848, 4 Ta at 2.862, 2 Ta at 2.870, 2 Ta at 3.292, 2 Ta at 3.305, 2 Ta at 3.312", "bader_charge_e": 0.02}, "neighbours_ang": "4 Ta at 2.966, 2 Ta at 2.969, 2 Ta at 2.981, 2 Ta at 3.313, 2 Ta at 3.319, 2 Ta at 3.333", "move_off_the_site_ang": 0.0, "bader_charge_e": 1.18, "segregation_on_the_coarser_mesh_eV": -0.074}}, {"height_ang": -5.91, "segregation_energy_eV": {"r2SCAN": 0.063}, "r2SCAN": {"without_the_guest": {"neighbours_ang": "2 Ta at 2.848, 4 Ta at 2.862, 2 Ta at 2.867, 2 Ta at 3.292, 4 Ta at 3.307", "bader_charge_e": 0.01}, "neighbours_ang": "3 Ta at 2.964, 5 Ta at 2.970, 3 Ta at 3.319, 2 Ta at 3.326, 1 Ta at 3.331", "move_off_the_site_ang": 0.03, "bader_charge_e": 1.16, "segregation_on_the_coarser_mesh_eV": 0.078}}, {"height_ang": -8.25, "segregation_energy_eV": {"r2SCAN": -0.015}, "r2SCAN": {"without_the_guest": {"neighbours_ang": "6 Ta at 2.862, 2 Ta at 2.867, 6 Ta at 3.306", "bader_charge_e": 0.0}, "neighbours_ang": "4 Ta at 2.971, 4 Ta at 2.981, 2 Ta at 3.321, 2 Ta at 3.330, 2 Ta at 3.336", "move_off_the_site_ang": 0.0, "bader_charge_e": 1.17, "segregation_on_the_coarser_mesh_eV": -0.002}}, {"height_ang": -10.59, "role": "the reference", "stands_at_eV": 0.0, "r2SCAN": {"without_the_guest": {"neighbours_ang": "8 Ta at 2.862, 6 Ta at 3.305", "bader_charge_e": 0.0}, "neighbours_ang": "2 Ta at 2.970, 6 Ta at 2.978, 2 Ta at 3.319, 4 Ta at 3.331", "move_off_the_site_ang": 0.0, "bader_charge_e": 1.17}}], "change_in_the_fault's_energy_for_each_percent_of_those_sites_mJ_per_m2": {"about": "It's an estimate for dilute guests spread at random, with no segregation. One part sums the energies on the 6 atomic planes of Ta nearest the fault, and is uncertain by about 1.9, from the reference alone. The other is from the fault's own stress, as each per cent changes the lattice by +0.154%, taken as alike along all axes.", "r2SCAN": -21.6, "its_parts": {"from_the_sites": -23.4, "from_the_lattice": 1.8}}, "relaxation_volume_at_the_reference_from_the_cell's_pressure_r2SCAN_ang3": 8.4, "clean_fault_r2SCAN": {"energy_mJ_per_m2": 765, "expansion_along_the_normal_ang": 0.14, "volume_for_each_site_ang3": 18.17}, "perfect_crystal_r2SCAN": {"space_group": "Im-3m (229)", "unstrained_cell_to_which_the_indices_refer": {"a_ang": 3.305, "b_ang": 3.305, "c_ang": 3.305, "alpha": 90.0, "beta": 90.0, "gamma": 90.0}, "bulk_modulus_at_fixed_shape_and_sites_GPa": 200}, "structures_r2SCAN": {"about": "The atoms are those nearest the guest, in Å from it, with z along the fault's normal.", "cell_ang": [[7.633, -5.397, 0.0], [1.908, 10.794, 0.0], [-1.431, 0.0, 21.175]], "at_a_height_of_-1.24_ang": ["Y 0.000 0.000 0.000", "Ta 1.491 0.042 2.520", "Ta -1.496 -0.025 2.520", "Ta 2.950 0.004 -0.066", "Ta -2.953 0.009 -0.065", "Ta -0.974 -1.356 -2.494", "Ta 0.972 1.370 -2.490", "Ta 0.947 -2.899 -0.103", "Ta -0.947 2.907 -0.098", "Ta -1.927 -2.706 -0.102", "Ta 1.923 2.718 -0.101", "Ta 1.920 -1.361 -2.434", "Ta -1.923 1.372 -2.433", "Ta -0.495 -2.696 2.413", "Ta 0.492 2.707 2.415", "Ta 2.365 -2.639 2.392", "Ta -2.370 2.655 2.395", "Ta 3.817 -2.692 -0.093", "Ta -3.818 -1.332 -2.459", "Ta 3.816 1.344 -2.457", "Ta -0.003 -4.046 -2.457", "Ta 0.001 4.057 -2.455", "Ta -0.001 0.006 -4.764", "Ta -3.352 -2.709 2.400", "Ta 3.354 2.718 2.401", "Ta -4.329 0.022 2.416", "Ta 0.475 -1.342 4.776", "Ta -0.481 1.353 4.778"], "at_the_reference": ["Y 0.000 0.000 0.000", "Ta 2.970 0.005 0.000", "Ta -2.970 -0.005 0.000", "Ta -0.986 2.808 0.001", "Ta 0.986 -2.808 -0.001", "Ta 0.990 1.395 -2.437", "Ta -0.990 -1.395 2.437", "Ta 0.987 1.396 2.439", "Ta -0.987 -1.396 -2.439", "Ta 1.916 2.710 0.000", "Ta -1.916 -2.710 0.000", "Ta -1.918 1.359 -2.359", "Ta 1.918 -1.359 2.359", "Ta -1.920 1.361 2.358", "Ta 1.920 -1.361 -2.358", "Ta 3.816 -2.699 0.000", "Ta 3.820 1.346 2.354", "Ta 3.820 1.348 -2.353", "Ta -3.820 -1.348 2.353", "Ta -3.820 -1.346 -2.354", "Ta -0.001 4.054 2.352", "Ta -0.003 4.053 -2.353", "Ta 0.003 -4.053 2.353", "Ta 0.001 -4.054 -2.352", "Ta 0.001 0.000 -4.702", "Ta -0.001 0.000 4.702"]}, "run_times": ["r²SCAN relaxation of the perfect crystal, in the DFT code (1 atoms): 18 s on 8 vCPUs (AMD EPYC).", "r²SCAN single points of the perfect crystal, in the DFT code (9 atoms): 131 s on 8 vCPUs (AMD EPYC).", "r²SCAN relaxations and single points along a slip, in the DFT code (9 atoms): 742 s on 16 vCPUs (AMD EPYC).", "a search of a guest's sites and forms on the learned potential PET-MAD (108 atoms): 24 s on 16 vCPUs (Intel Xeon).", "r²SCAN runs of the wide cell without a guest, in the DFT code, 2 runs (108 atoms): 816 to 974 s each on 16 vCPUs (AMD EPYC, Intel Xeon).", "r²SCAN relaxation and single point of a guest at one site, in the DFT code, 5 runs (108 atoms): 2,530 to 5,591 s each on 16 vCPUs (AMD EPYC, AMD EPYC 9755, Intel Xeon, Intel Xeon 6975P-C).", "PBEsol search for the perfect crystal's volume, in the DFT code (1 atoms): 7 s on 8 vCPUs (AMD EPYC).", "PBEsol single points on r²SCAN's structures, in the DFT code, 3 runs (108 atoms): 896 to 976 s each on 16 vCPUs (AMD EPYC, Intel Xeon, Intel Xeon 6975P-C).", "RPBE search for the perfect crystal's volume, in the DFT code (1 atoms): 6 s on 8 vCPUs (AMD EPYC).", "RPBE single points on r²SCAN's structures, in the DFT code, 3 runs (108 atoms): 1,084 to 1,161 s each on 16 vCPUs (AMD EPYC)."]}